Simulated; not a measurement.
{"formula": "VMoSb4", "space_group": "Cm", "property": "magnetic ground state among collinear orders", "method": {"name": "r²SCAN", "program": "dft", "known_error": "On metals of V to Ni other than oxides and halides in our tests, it told rightly whether a magnet has a net moment or is an antiferromagnet in 82 of 96, made strong magnets' net moments 14% too large on average, and gave moments to 13 of 22 that have no magnetic order. Its competing phases and elements may have used any of our builds. Put on one zero, their energies agreed within 0.13 meV per atom in nine of ten, but about one magnetic run in fifty ended in another state."}, "notes": ["The moments are spins alone, and a site's is that within a sphere whose radius is about 0.4 of its atom's shortest bond.", "A label such as Sb2 counts that element's sites, in the structure's order.", "The values with spin–orbit coupling rest on a further run, with no atom moved and the spins started along c. All the others leave it out.", "Plain r²SCAN's moments in the antiferromagnetic metals that we tested were about right where the measured ones are large, but 1 to 2 μB too high where those are about 2 μB or less. Plain r²SCAN also gives moments, small or large, to many metals that have no magnetic order."], "caution": "Some of these results are doubtful; see the notes after them.", "structure": {"cell": {"a": 10.133, "b": 3.582, "c": 8.223, "beta": 120.46}, "sites": [["V", "2a", 0, 0, 0], ["Mo", "2a", 0.3086, 0, 0.3921], ["Sb", "2a", 0.0058, 0, 0.6617], ["Sb", "2a", 0.3063, 0, 0.7371], ["Sb", "2a", 0.5601, 0, 0.3028], ["Sb", "2a", 0.7511, 0, 0.0928]], "relaxed_in": "r²SCAN", "starting_structure": "a guess, made by putting other elements into another crystal's structure, and relaxing or resizing it with learned potentials"}, "values": {"magnetic_order": "antiferromagnetic", "kind_of_order_is_decided_in_this_method": true, "net_moment_μB_per_formula_unit": 0.0, "site_moments_μB": {"V": [1.26, -1.26], "Mo": [0.21, -0.21], "Sb2": [0.04, -0.04], "Sb3": [0.06, -0.06], "Sb4": [0.04, -0.04]}, "with_spin_orbit": {"sizes_of_spin_moments_μB": {"V": 1.28, "Mo": 0.22}}, "without_it_on_the_same_k_points": {"sizes_of_spin_moments_μB": {"V": 1.27, "Mo": 0.22}}, "list_of_orders": [{"order": "the ground state's order (spins opposed in none of the V–V pairs at 3.58 Å, all at 5.36 Å and all at 7.37 Å)", "energy_meV_per_magnetic_atom": -21}, {"order": "spins opposed in none of the V–V pairs at 3.58 Å, all at 5.36 Å and 3/4 at 7.37 Å", "energy_meV_per_magnetic_atom": -20}, {"order": "spins opposed in none of the V–V pairs at 3.58 Å, all at 5.36 Å and half at 7.37 Å", "energy_meV_per_magnetic_atom": -19.5}, {"order": "parallel spins (1.0 μB on V)", "energy_meV_per_magnetic_atom": 0}, {"order": "spins opposed in all of the V–V pairs at 3.58 Å, half at 5.36 Å and half at 7.37 Å", "energy_meV_per_magnetic_atom": 44}]}, "ground_state": {"method": "r²SCAN", "program": "dft", "energy_above_hull_meV_per_atom": 35}, "notes_on_the_results": {"notes": ["By their coarse meshes of k-points, the list's energies can be several meV off.", "Spins are parallel out to 3.58 Å, and opposed in all of the V–V pairs at 5.37 Å and in none at 7.16 Å. The spins form alternating (100) layers, 4.4 Å apart.", "This is the lowest state found from nine collinear starts. The list's distances and energies, per V, are from rougher runs with fewer k-points, on the structure relaxed from parallel spins. With the two compared states relaxed and with the full k-points, this state lies 24 meV per V below parallel spins. The list leaves out further states, from +1.5 up."]}}